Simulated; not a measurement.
{"formula": "Ba2SrB6O12", "space_group": "R-3c", "property": "Bader charges", "method": {"name": "r²SCAN, with Bader's analysis of the density", "program": "our DFT code", "known_error": "In our tests on over 100 crystals, our DFT code's and VASP's mean charges of an element differed by 0.01 e in the median, and by about 0.3 e at most, in perchlorates, where our DFT code's match a calculation with all the electrons."}, "notes": ["Sites are numbered by element in the order of the structure's list, and are given only where an element's atoms differ by 0.05 e or more.", "A Bader charge is not an oxidation state: in a salt it's usually smaller, and in an alloy it also counts how the atoms share the space.", "Our own script averages the atoms' charges, and gives any maximum of the density on a bond between two like atoms of a non-metal or metalloid to those atoms.", "The remaining notes are on the crystal's structure and ground state.", "The gap in r²SCAN is typically 20 to 30% too narrow, by our tests."], "structure": {"cell": {"a": 7.206, "c": 37.129}, "sites": [["Ba", "12c", 0, 0, 0.148], ["Sr", "6a", 0, 0, 0.25], ["B", "36f", 0.0398, 0.2146, 0.4599], ["O", "36f", 0.0063, 0.2612, 0.7954], ["O", "36f", 0.0381, 0.2077, 0.5412]], "relaxed_in": "r²SCAN", "starting_structure": "a guess, made by putting other elements into another crystal's structure, and relaxing or resizing it with learned potentials"}, "values": {"mean_charges_e": {"Ba": 1.69, "Sr": 1.68, "B": 2.41, "O": -1.63}, "charges_of_unlike_sites_e": {"O1": -1.6, "O2": -1.65}, "mean_basin_volumes_Å3": {"Ba": 25.3, "Sr": 17.4, "B": 1.6, "O": 16.7}}, "ground_state": {"method": "r²SCAN", "program": "our DFT code", "energy_above_hull_meV_per_atom": 2, "magnetic_order": "none"}, "run_times": {"this_property": ["Our DFT code, r²SCAN single point with Bader charges (42 atoms, 75 k-points): 16 s on 16 vCPUs (AMD EPYC)."]}}